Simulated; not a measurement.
{"property": "nucleation of a metal on a surface: a small cluster, flat against heaped", "metal": "W", "atoms": 2, "substrate": "Mo(110)", "series": ["W clusters on Mo(110), by the number of atoms", "Clusters of 2 atoms on Mo(110), by the metal", "Clusters of 2 W atoms, by the substrate"], "slab": "The slab was cut from the bulk crystal, and its lowest 48 atoms are held. Its cell has 96 atoms.", "method": "Plane-wave PAW DFT, with a dipole correction, a 3×3 k-mesh and 0.15 eV of Gaussian smearing, from which the energies are extrapolated to none. r²SCAN+rVV10 (cutoff 450 eV) chose the structures. RPBE (420 eV) and PBEsol (420 eV) relaxed those again wherever they give a value, with no wider search. Each of these has its own lattice constant. In the DFT code each final energy had a search for lower electronic states with collinear spins, which doesn't try every magnetic order. There is no spin–orbit, zero-point or thermal term, and no vibrations were calculated. The free atom is in each method's lowest state, which needn't be the real atom's.", "search": "The learned potentials PET-MAD-S v1.6.0 and PET-OMat-S v1.0.0 (with D3) relaxed 200 random, grown and altered starts, and any that split or came within 4.3 Å of its periodic image was dropped. r²SCAN+rVV10 at 450 eV on a 2×2 k-mesh shifted off Γ began to relax 2 of their low structures, and went on with 1, of which 1 had the full settings. A potential also chose some of the relaxations' steps, but every structure here ends on DFT's own forces (at most 0.06 eV/Å, or 0.08 in the other relaxed methods).", "definitions": "A cluster is heaped if an atom sits on top of others, or stands over 1.2 Å above one and clearly further from the slab, so an upright one counts. Any other is called flat, and can be tilted, puckered or even three-dimensional. Either may be a saddle. One under which a bond of the slab has parted counts apart, as reacted. Reactions, alloying and defects weren't searched for. But for their difference, the energies are of the lower of flat and heaped, and a positive binding is a gain.", "known_errors": "This method missed our own marks against measurements. In r²SCAN+rVV10, dimers' binding on metals had a median error of 47% (0.09 eV; always guessing the measured median gives 34%), too strong in 6 of 14, with the right sign in 10 of 11 changes over 0.1 eV. Lone atoms' binding, nearly all on metals, had a median error of 26% (0.53 eV; always guessing the measured median gives 15%), too strong in 21 of 26, with the right sign in 48 of 62 changes over 0.1 eV. Whether the flat cluster of six is the lower gave the observed wetting in 50 of 59 pairs, and wrongly said 'wets' in 9 and 'does not wet' in 0, while guessing that metals alone are wetted gets 50. No nitride, silica or passivated face was among these. A search of twice the effort from another seed, on 25 random pairs of this sort, ended over 0.1 eV lower for 8 of 129 structures and as much higher for 1 (by at most 1.2 eV, or 11% of that one's binding against free atoms). It found 6 forms that the first hadn't, and missed 3. With a denser mesh (and a metal one layer thicker) or a wider sheet, the binding per atom of 12 clusters of four against free atoms moved by at most 0.09 eV (2%). Heaped less flat moved by at most 0.11 eV (10% of its mean size), but for one case whose new search missed the lowest heap, by 2.0 eV.", "energies_eV": {"binding per atom, against lone adatoms": {"r²SCAN+rVV10": 0.25, "RPBE": 0.23, "PBEsol": 0.28}, "binding of the last atom, against a lone adatom": {"r²SCAN+rVV10": 0.5, "RPBE": 0.45, "PBEsol": 0.57}, "energy per atom over the bulk metal": {"r²SCAN+rVV10": 1.61, "RPBE": 1.34, "PBEsol": 1.52}, "binding per atom, against free atoms": {"r²SCAN+rVV10": 6.75, "RPBE": 6.31, "PBEsol": 7.62}}, "agreement_on_the_sign": {"binding per atom, against lone adatoms": "all 3 methods agree"}, "forms_not_found": {"heaped": "The potentials' search gave no heaped structure, so DFT tried none."}, "structures_in_r²SCAN+rVV10": {"surface_cell_ang": [[10.89, -7.7], [7.26, 10.27]], "flat": {"shape": "a line", "raised_atoms": 0, "distances_between_neighbours_ang": [2.5], "each_atom's_nearest_in_the_slab_ang": ["Mo 2.41, Mo 2.49", "Mo 2.41, Mo 2.49"], "heights_over_the_clean_slab's_highest_atom_but_H_ang": [1.95, 1.95], "largest_move_of_a_slab_atom_but_H_ang": 0.11, "bader_charge_e": -0.35, "atoms'_Hirshfeld_moments_muB": [0.0, 0.0], "moment_of_the_cell_muB": 0.0, "work_function_eV": 4.32, "binding_within_the_cluster_lifted_off_and_frozen_eV": 2.91, "binding_of_that_frozen_cluster_to_the_slab_eV": 10.58, "distance_to_its_periodic_image_ang": 11.3, "atoms_from_its_middle_ang": ["W 1.25 -0.05 0.00", "W -1.25 0.05 0.00"], "nearest_slab_atoms_ang": ["Mo 0.47 -1.35 -1.87", "Mo -0.47 1.35 -1.87", "Mo -2.21 -1.26 -1.89", "Mo 2.22 1.26 -1.89", "Mo -3.20 1.30 -1.87", "Mo 3.20 -1.30 -1.87"]}}, "lone_adatom": {"binding_against_the_free_atom_eV": {"r²SCAN+rVV10": 6.5, "RPBE": 6.09, "PBEsol": 7.34}, "in_r²SCAN+rVV10": {"each_atom's_nearest_in_the_slab_ang": ["Mo 2.40, Mo 2.40, Mo 2.76, Mo 2.76"], "heights_over_the_clean_slab's_highest_atom_but_H_ang": [1.81], "largest_move_of_a_slab_atom_but_H_ang": 0.13, "bader_charge_e": -0.21, "atoms'_Hirshfeld_moments_muB": [0.0], "moment_of_the_cell_muB": 0.0, "work_function_eV": 4.47}}, "free_atom's_unpaired_electrons": {"r²SCAN+rVV10": 6.0, "RPBE": 6.0, "PBEsol": 6.0}, "bulk_metal_cohesive_energy_eV": {"r²SCAN+rVV10": 8.35, "RPBE": 7.65, "PBEsol": 9.14}, "clean_slab_in_r²SCAN+rVV10": {"work_function_eV": 4.75}, "run_times": ["search for a cluster's structures on the learned potential PET-MAD-S v1.6.0, 2 runs (97 to 98 atoms): 146 to 478 s each on 8 vCPUs (AMD EPYC).", "search for a cluster's structures on the learned potential PET-OMat-S v1.0.0, 2 runs (97 to 98 atoms): 134 to 385 s each on 8 vCPUs (AMD EPYC).", "r²SCAN+rVV10 points of a first look at a cluster (first steps chosen on PET-MAD-S v1.6.0, corrected to them), in the DFT code, 2 runs (97 to 98 atoms): 332 to 371 s each on 16 vCPUs (AMD EPYC, Intel Xeon).", "r²SCAN+rVV10 points of a first look at a cluster (first steps chosen on PET-OMat-S v1.0.0, corrected to them), in the DFT code, 2 runs (97 to 98 atoms): 282 to 472 s each on 16 vCPUs (AMD EPYC, Intel Xeon).", "r²SCAN+rVV10 points that relax a cluster, with the search for lower states (first steps chosen on PET-OMat-S v1.0.0, corrected to them), in the DFT code, 2 runs (97 to 98 atoms): 566 to 743 s each on 32 vCPUs (AMD EPYC).", "RPBE points that relax a cluster, with the search for lower states (first steps chosen on PET-OMat-S v1.0.0, corrected to them), in the DFT code, 2 runs (97 to 98 atoms): 276 to 372 s each on 32 vCPUs (AMD EPYC).", "PBEsol points that relax a cluster, with the search for lower states (first steps chosen on PET-OMat-S v1.0.0, corrected to them), in the DFT code, 2 runs (97 to 98 atoms): 295 to 569 s each on 32 vCPUs (Intel Xeon).", "r²SCAN+rVV10 single points of a cluster lifted off its slab, with the search for lower states, in the DFT code (2 atoms): 138 s on 8 vCPUs (Intel Xeon).", "r²SCAN+rVV10 relaxation of a bulk metal in the DFT code, 2 runs (1 atoms): 9 s each on 8 vCPUs (AMD EPYC).", "r²SCAN+rVV10 relaxation of a clean slab (96 atoms): 973 s on 16 vCPUs (AMD EPYC).", "test of whether clusters break a slab's bonds, on the learned potential PET-MAD-S v1.6.0 (100 atoms): 152 s on 4 vCPUs (AMD EPYC).", "test of whether clusters break a slab's bonds, on the learned potential PET-OMat-S v1.0.0 (100 atoms): 87 s on 4 vCPUs (AMD EPYC).", "r²SCAN+rVV10 points that relax a cluster (first steps chosen on PET-MAD-S v1.6.0, corrected to them), in the DFT code (97 atoms): 361 s on 8 vCPUs (AMD EPYC).", "r²SCAN+rVV10 points that relax a cluster (first steps chosen on PET-OMat-S v1.0.0, corrected to them), in the DFT code (97 atoms): 134 s on 8 vCPUs (Intel Xeon).", "RPBE relaxation of a bulk metal in the DFT code, 2 runs (1 atoms): 7 s each on 8 vCPUs (AMD EPYC).", "RPBE relaxation of a clean slab, 2 runs (96 atoms): 52 to 406 s each on 16 vCPUs (AMD EPYC).", "PBEsol relaxation of a bulk metal in the DFT code, 2 runs (1 atoms): 7 to 8 s each on 8 vCPUs (AMD EPYC).", "PBEsol relaxation of a clean slab, 2 runs (96 atoms): 48 to 577 s each on 16 vCPUs (AMD EPYC).", "r²SCAN+rVV10 single point of a clean slab, with the search for lower states, in the DFT code (96 atoms): 891 s on 16 vCPUs (AMD EPYC).", "r²SCAN+rVV10 states of a free atom in the DFT code (1 atoms): 31 s on 8 vCPUs (AMD EPYC).", "RPBE single point of a clean slab, with the search for lower states, in the DFT code (96 atoms): 519 s on 16 vCPUs (AMD EPYC).", "RPBE states of a free atom in the DFT code (1 atoms): 13 s on 8 vCPUs (AMD EPYC).", "PBEsol single point of a clean slab, with the search for lower states, in the DFT code (96 atoms): 446 s on 16 vCPUs (AMD EPYC).", "PBEsol states of a free atom in the DFT code (1 atoms): 13 s on 8 vCPUs (AMD EPYC)."]}